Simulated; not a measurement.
{"material": "amorphous Si₄₈Al₄₃Sc₉ oxide", "family": "silicate, aluminate and oxynitride glasses", "design": {"Al": 43, "Mg": 0, "Sr": 0, "La": 0, "Y": 0, "Sc": 9, "Ta": 0, "Ti": 0, "nitrogen": 0}, "nominal_atomic_percent": {"Si": 17.52, "Al": 15.69, "Sc": 3.29, "O": 63.5}, "method": "One small cell of this glass, which a learned potential quenched from the melt. r²SCAN in the DFT code relaxed the atoms without spin, in a cell whose volume the potential had set, and HSE06 was run on the result. A gap lies between a cell's highest filled and lowest empty levels at Γ, so tail and defect states count. The formation energy is from the elements' crystals and O₂ and N₂ molecules, with no correction. The quench is many orders of magnitude faster than any real melt's, and the glass has no hydrogen or pores, so a deposited film may be denser or lighter. This composition may crystallise or unmix when it is really melted.", "check_against_measurements": "None of these values has been checked against measurements.", "atoms_in_the_cell": {"Al": 13, "O": 52, "Sc": 3, "Si": 14}, "shows_crystalline_order": false, "formation_energy_ev_per_atom": -3.055, "r2scan_gap_ev": 4.614, "hse06_gap_ev": 5.733, "relaxation": {"converged": true, "steps": 4, "energy_change_ev": -0.076, "largest_force_left_ev_per_angstrom": 0.049}, "structure_from_the_learned_potential": {"cubic_cell_side_angstrom": 10.307, "positions_angstrom": {"Al": [[9.604, 3.206, 4.091], [7.827, 4.82, 3.074], [0.827, 0.583, 10.172], [10.001, 2.448, 7.806], [4.517, 2.825, 6.294], [5.377, 3.703, 8.708], [6.076, 3.267, 1.021], [7.537, 4.502, 6.424], [2.7, 0.286, 2.169], [5.827, 6.365, 2.732], [9.939, 2.942, 1.223], [6.037, 9.081, 4.69], [6.624, 6.522, 8.601]], "O": [[1.628, 8.257, 7.047], [2.603, 4.377, 0.0], [0.92, 3.044, 6.715], [7.335, 6.311, 6.881], [3.854, 3.12, 7.92], [7.687, 6.609, 2.976], [5.003, 5.59, 4.092], [9.912, 1.088, 1.212], [2.386, 0.986, 0.615], [8.019, 5.853, 9.399], [8.965, 3.681, 2.472], [0.693, 4.158, 4.437], [3.21, 8.883, 1.98], [2.277, 6.067, 1.759], [6.052, 3.681, 6.932], [8.791, 1.192, 7.592], [8.848, 9.402, 2.861], [0.818, 1.925, 9.071], [3.929, 1.031, 3.065], [8.14, 4.197, 4.772], [1.162, 3.368, 1.847], [9.71, 7.142, 6.115], [3.184, 3.953, 5.356], [6.394, 4.722, 2.031], [1.071, 9.432, 9.324], [4.911, 8.918, 6.01], [8.719, 3.9, 7.679], [9.575, 3.721, 10.061], [1.12, 10.006, 2.784], [3.535, 3.964, 2.589], [8.238, 8.878, 7.45], [5.149, 2.922, 4.423], [6.161, 0.331, 7.588], [7.001, 3.467, 9.72], [5.528, 9.563, 0.865], [7.494, 8.228, 5.047], [5.239, 5.476, 8.915], [2.898, 7.572, 9.246], [1.548, 7.41, 4.558], [6.186, 8.08, 9.123], [5.505, 8.19, 3.22], [6.268, 2.053, 2.205], [1.524, 5.647, 6.522], [4.166, 1.156, 6.154], [4.915, 6.951, 1.278], [3.503, 9.878, 8.119], [7.671, 10.223, 9.627], [4.729, 2.974, 10.27], [6.235, 0.434, 4.25], [10.021, 7.259, 2.024], [7.69, 8.142, 0.955], [9.687, 1.49, 3.831]], "Sc": [[2.857, 2.516, 9.538], [3.68, 6.127, 10.117], [1.495, 7.703, 2.67]], "Si": [[7.732, 0.047, 7.985], [8.582, 7.875, 2.253], [1.533, 4.197, 5.797], [4.188, 4.224, 4.021], [5.405, 1.522, 3.442], [6.795, 9.022, 10.259], [4.755, 8.512, 1.799], [8.221, 7.691, 6.34], [2.273, 8.8, 8.435], [2.29, 4.458, 1.623], [1.043, 7.146, 6.048], [8.347, 4.313, 9.269], [4.67, 10.185, 6.973], [9.911, 0.329, 2.755]]}}, "structure_relaxed_by_dft": {"cubic_cell_side_angstrom": 10.307, "positions_angstrom": {"Al": [[9.616, 3.205, 4.073], [7.821, 4.819, 3.063], [0.841, 0.582, 10.173], [10.006, 2.446, 7.826], [4.522, 2.82, 6.297], [5.381, 3.701, 8.707], [6.089, 3.239, 1.009], [7.544, 4.515, 6.426], [2.703, 0.285, 2.162], [5.803, 6.368, 2.723], [9.945, 2.94, 1.209], [6.026, 9.075, 4.704], [6.61, 6.529, 8.604]], "O": [[1.624, 8.265, 7.041], [2.614, 4.373, 0.019], [0.902, 3.044, 6.707], [7.331, 6.322, 6.888], [3.858, 3.135, 7.917], [7.676, 6.61, 2.975], [4.979, 5.59, 4.084], [9.921, 1.095, 1.21], [2.387, 1.009, 0.619], [8.0, 5.858, 9.41], [8.958, 3.677, 2.461], [0.681, 4.185, 4.434], [3.201, 8.882, 1.957], [2.29, 6.065, 1.778], [6.064, 3.681, 6.931], [8.786, 1.2, 7.61], [8.844, 9.409, 2.86], [0.837, 1.934, 9.085], [3.944, 1.018, 3.057], [8.15, 4.201, 4.768], [1.152, 3.37, 1.858], [9.706, 7.139, 6.112], [3.177, 3.944, 5.357], [6.388, 4.717, 2.018], [1.081, 9.432, 9.33], [4.923, 8.913, 6.029], [8.728, 3.92, 7.684], [9.579, 3.736, 10.057], [1.11, 9.991, 2.761], [3.514, 3.952, 2.592], [8.226, 8.888, 7.452], [5.158, 2.925, 4.416], [6.158, 0.34, 7.592], [7.013, 3.456, 9.709], [5.532, 9.564, 0.872], [7.495, 8.232, 5.048], [5.235, 5.472, 8.931], [2.899, 7.568, 9.237], [1.525, 7.402, 4.547], [6.177, 8.09, 9.125], [5.486, 8.188, 3.221], [6.298, 2.034, 2.203], [1.516, 5.65, 6.524], [4.174, 1.156, 6.152], [4.91, 6.952, 1.264], [3.496, 9.877, 8.11], [7.669, 10.226, 9.632], [4.748, 2.944, 10.262], [6.251, 0.424, 4.26], [10.026, 7.24, 2.047], [7.699, 8.137, 0.955], [9.705, 1.489, 3.837]], "Sc": [[2.882, 2.514, 9.537], [3.672, 6.134, 10.102], [1.505, 7.698, 2.672]], "Si": [[7.719, 0.054, 7.989], [8.598, 7.875, 2.26], [1.52, 4.206, 5.797], [4.178, 4.212, 4.02], [5.425, 1.504, 3.444], [6.792, 9.026, 10.267], [4.747, 8.506, 1.792], [8.219, 7.705, 6.346], [2.271, 8.807, 8.426], [2.276, 4.461, 1.628], [1.037, 7.147, 6.046], [8.345, 4.324, 9.272], [4.669, 10.183, 6.976], [9.91, 0.325, 2.754]]}}, "run_times": ["a learned potential's quench at 7 K/ps in LAMMPS, 4 melts to a run, 4 runs (400 atoms): 2,772 to 3,060 s each on 4 vCPUs (AMD EPYC, Intel Xeon).", "a learned potential's quench of 6 small cells in LAMMPS (82 atoms): 163 s on 4 vCPUs (AMD EPYC).", "r²SCAN relaxation, 6 runs (77 to 82 atoms): 18 to 94 s each on 16 vCPUs (AMD EPYC, Intel Xeon).", "r²SCAN single point, 6 runs (77 to 82 atoms): 5 to 11 s each on 16 vCPUs (AMD EPYC, Intel Xeon).", "HSE06 single point, 6 runs (77 to 82 atoms): 12 to 25 s each on 16 vCPUs (AMD EPYC, Intel Xeon)."]}